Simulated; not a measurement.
{"film": "amorphous InGaZnO₄ of low density (4.75 g/cm³)", "defect": "one added F", "series": "Added F atoms in amorphous InGaZnO₄ of low density (4.75 g/cm³), from site to site", "method": "Plane-wave PAW DFT in our DFT code, at the one k-point (¼, ¼, ¼) and at the film's own fixed lattice. r²SCAN found the structures, with the middle of a smooth cutoff at 330 eV in the searches and then at 540 eV. HSE06, DD-PBE0 and HISS are single points at those structures, at 510 eV. DD-PBE0 has 1/ε∞ = 0.337 of exact exchange, by the film's calculated ε∞, and HISS is a double range-separated hybrid. An even number of electrons was relaxed without spin, and then tested for a lower magnetic state in r²SCAN, but not in the hybrids. \"HSE06, relaxed\" is no single point, but has each structure converged again in HSE06. At each charge DFT relaxed starting structures about the site. Where a first round of those gave a form of the wanted sort, with an even number of electrons, a learned potential proposed more. The lowest form of that sort was taken, which needn't be the lowest in the cell. Where hops were searched, it then settled, step by step, into any lower minimum that it reaches with its charge kept, either over less than 0.2 eV or, if that minimum is no hop away, by a way no higher than its lowest hop. The film wasn't annealed about it. Only the ion F⁻ was searched, between the film's atoms or in the place of an O that it pushes out. The first starts lay within about 3.5 Å of the chosen O, and were followed wherever they relaxed to. A hop moves the defect by over 1.5 Å, or changes which anions are bonded to each other. It keeps its charge all the way, and in r²SCAN has a barrier back of at least 0.15 eV. Ways on which the charge leaves for a band weren't aimed at, and don't count. A move of under 2.5 Å counts only if the ion both loses a metal and gains one. Changing places with an O was hardly searched. A hop may only cross the void that it's in, and leaving that can take several times as much, so the lowest doesn't show how mobile it is. A hop's barrier is r²SCAN's highest saddle over the start, with no zero-point energy or correction for images. Where it has several, those within 0.1 eV of that one were tested too, and some lower ones, as where its prefactor is large. Its rate adds the waiting time over any of them that lengthens the wait by a quarter or more in some method. An untested one may still be the slowest. A rate is along that one way, and counts no time in any minimum but the start. A hop's end may fall further. A single hop may be undone, so these aren't the activation energies of diffusion. Climbing-image nudged elastic bands (NEBs) ran towards the likeliest neighbouring minima. A saddle was sought at each hump, and any that converged was relaxed down both sides, until saddles, or NEBs with no hump, joined the two ends, or a few rounds had run. The lowest hops found are given, with each sort of end in turn. Rates are from harmonic transition-state theory with quantum modes and no thermal expansion, times Skodje and Truhlar's tunnelling factor for a parabolic barrier. A prefactor is one saddle's rate divided by exp(−barrier/kT), so it includes the zero-point energy, which the barrier leaves out. Every method's rate has r²SCAN's prefactor, in which any other mode within 15 cm⁻¹ of zero counts as 15. The modes are the whole cell's, at the lower cutoff. Structures and charges are r²SCAN's. A way that was still unjoined after a few rounds of NEBs was dropped, unless those put it under every joined hop, in which case more were run. In, Ga and Zn count as bonded to O, F or N within 2.65, 2.35 and 2.5 Å, and to Cl within 0.35 more. Two anions are bonded within 2.1 Å, or 2.3 with Cl. A metal's count of O leaves out an added O₂. Its bond to O is broken or made if it passes that length by 0.15 Å on both sides.", "film's_making": "The film is modelled by 8 cubic, periodic and stoichiometric cells of 168 atoms, with no surface and no hydrogen of their own. A learned potential cooled each from a melt, at 10 K/ps from 1,900 to 700 K, in a swollen box that it then released, which left it less dense, with wider voids. r²SCAN relaxed the cells to zero pressure, though a cube keeps a shear stress of about 1 GPa, and aged them: it put a vacancy (neutral, and +2) or a proton at each O, or a hydride beside each metal atom, relaxed, undid that and relaxed again, and kept any form that was over 0.04 eV lower with no O–O or metal–metal bond. A wider search can still find lower ones. A sputtered or ALD film isn't made so, and its structure may differ.", "known_errors": "At 14 sites of seven such defects in two compositions, r²SCAN's search was repeated with about twice the starts and paths. Two, of F and Cl in an O's place, found lower starts and hadn't ended. Of the others' 14 lowest barriers, eight stayed within 0.05 eV, and six fell, by 3 to 23%, so a lower hop is often missed. Converged again in cells four times as large, in r²SCAN at the lower cutoff, 13 barriers moved by 0.06 eV (root mean square; 4% of their mean), and one of them by about 20%. Another, which moves 26 atoms, didn't converge there. At the same structures, 94 r²SCAN barriers, none of them O₂'s, differed in VASP by 0.05 eV (root mean square; 4% of their mean), and the oxide ion's by 9%. Against the RPA at the same structures, 131 barriers of F, Cl, N₂ and the oxide ion differed by 8% in r²SCAN, 4% in HSE06, 5% in DD-PBE0 and 14% in HISS (root mean squares, over their mean of 1.3 eV). These defects' prefactors weren't tested, and nor was the harmonic approximation.", "lab_check": "We know of no measured barrier or rate that is surely this defect's, so these values are unchecked.", "cell": {"atoms": "In24 Ga24 Zn24 O96", "side_Å": 13.65, "film's_density_g/cm³": 4.75}, "site": "cell 3, site 133, an O that was chosen at random, apart from its cell's others", "charges": [{"charge": "−1", "start": {"it_is": "a fluoride ion", "its_anions": [{"atom": "F", "its_metals_(and_how_many_O_each_has)": "Ga at 2.06 Å (4 O), In at 2.18 Å (5 O)", "Bader_charge_e": -0.8}]}, "search": "21 relaxations at neighbouring places, 29 NEBs and 39 saddles, some of which may be the same", "hops": [{"hop": "F moves to another place", "its_move_Å": 2.95, "its_metals": {"kept": "none", "lost": "InGa", "gained": "InZn"}, "saddles_on_the_way": 4, "film's_change": {"furthest_move": "F by 2.95 Å", "move_over_0.5_Å": "1 F and 3 O", "bonds_broken": "3 Zn–O", "bonds_made": "3 In–O, 1 Ga–O and 1 Zn–O"}, "saddle": {"its_unstable_mode_moves_most": "F", "its_anions": [{"atom": "F", "its_metals_(and_how_many_O_each_has)": "Zn at 1.89 Å (3 O)", "Bader_charge_e": -0.8}], "atoms_within_3.5_Å_of_the_moving_F_xyz": "F 0.00 0.00 0.00; Zn -1.54 -0.10 1.10; O -0.44 -0.74 2.65; In 1.39 0.29 2.65; O 1.93 -1.72 -1.55; O 2.74 -0.64 1.31; In 3.03 -0.09 -0.75; O -2.25 1.51 1.78; Zn -0.74 -2.59 1.99; In 0.44 -3.07 -1.33; O -2.66 -1.72 1.18; O 2.87 1.86 -0.09; O 0.75 -3.21 0.92; O 0.38 2.98 -1.73", "imaginary_wavenumber_cm⁻¹": 92}, "end": {"it_is": "a fluoride ion", "its_anions": [{"atom": "F", "its_metals_(and_how_many_O_each_has)": "Zn at 1.94 Å (3 O), In at 2.31 Å (5 O)", "Bader_charge_e": -0.8}]}, "end_over_the_start_eV": {"r²SCAN": -0.08, "HSE06": -0.07, "DD-PBE0": -0.06, "HISS": -0.03, "HSE06, relaxed": -0.07}, "barrier_eV": {"r²SCAN": 0.36, "DD-PBE0": 0.4, "HISS": 0.45, "HSE06, relaxed": 0.36}, "barrier's_range_across_methods": {"eV": 0.1, "percent_of_their_mean": 25}, "zero-point_change_eV": -0.03, "other_saddles_that_slow_it": [{"over_r²SCAN's_highest_eV": {"r²SCAN": -0.08, "HSE06": 0.05, "DD-PBE0": -0.01, "HISS": -0.06}, "imaginary_wavenumber_cm⁻¹": 56, "zero-point_change_eV": -0.01, "prefactor_THz": {"100 °C": 5.8, "250 °C": 5.7, "400 °C": 5.7}}, {"over_r²SCAN's_highest_eV": {"r²SCAN": -0.1, "HSE06": 0.06, "DD-PBE0": 0.02, "HISS": -0.02}, "imaginary_wavenumber_cm⁻¹": 89, "zero-point_change_eV": -0.03, "prefactor_THz": {"100 °C": 11.0, "250 °C": 10.0, "400 °C": 10.0}}], "rates": {"100 °C": {"prefactor_THz": 14.0, "log10_of_the_rate_per_second": {"r²SCAN": 8.2, "HSE06": 7.1, "DD-PBE0": 7.1, "HISS": 6.7, "HSE06, relaxed": 7.1}, "range_in_decades": 1.4}, "250 °C": {"prefactor_THz": 13.0, "log10_of_the_rate_per_second": {"r²SCAN": 9.5, "HSE06": 8.6, "DD-PBE0": 8.6, "HISS": 8.4, "HSE06, relaxed": 8.6}, "range_in_decades": 1.1}, "400 °C": {"prefactor_THz": 13.0, "log10_of_the_rate_per_second": {"r²SCAN": 10.1, "HSE06": 9.5, "DD-PBE0": 9.5, "HISS": 9.3, "HSE06, relaxed": 9.5}, "range_in_decades": 0.9}}, "notes": ["Its rates count the other saddles given too, while the barrier and the prefactor beside them are those of r²SCAN's highest alone. A height over it is from single points at both saddles, as the search left them, with spin tested only at a narrow gap. Relaxed HSE06 takes HSE06's."]}, {"hop": "F moves to another place", "its_move_Å": 4.49, "its_metals": {"kept": "none", "lost": "InGa", "gained": "GaZn"}, "saddles_on_the_way": 5, "film's_change": {"furthest_move": "F by 4.49 Å", "move_over_0.5_Å": "1 F and 4 O", "bonds_broken": "3 Zn–O", "bonds_made": "3 In–O, 1 Ga–O and 1 Zn–O"}, "saddle": {"its_unstable_mode_moves_most": "O", "its_anions": [{"atom": "F", "its_metals_(and_how_many_O_each_has)": "Zn at 1.98 Å (3 O), Ga at 2.13 Å (4 O)", "Bader_charge_e": -0.8}], "moving_O's_metals": "Ga at 1.78 Å (4 O), Zn at 1.84 Å (4 O), Zn at 1.87 Å (3 O)", "atoms_within_3.5_Å_of_the_moving_O_xyz": "O 0.00 0.00 0.00; Ga -0.68 1.08 -1.25; Zn 0.84 0.40 1.59; Zn 0.08 -1.71 -0.77; F -1.12 -0.83 -2.08; O -2.38 1.57 -0.26; O -0.06 2.87 -0.54; O 1.84 -2.26 -0.14; O -0.49 1.51 2.45; O 2.73 0.39 1.59; In -2.44 0.90 1.91; O 0.97 -0.98 3.05; O -0.69 1.63 -2.99", "imaginary_wavenumber_cm⁻¹": 68}, "end": {"it_is": "a fluoride ion", "its_anions": [{"atom": "F", "its_metals_(and_how_many_O_each_has)": "Ga at 2.03 Å (4 O), Zn at 2.07 Å (3 O)", "Bader_charge_e": -0.8}]}, "end_over_the_start_eV": {"r²SCAN": 0.67, "HSE06": 0.74, "DD-PBE0": 0.78, "HISS": 0.86, "HSE06, relaxed": 0.73}, "barrier_eV": {"r²SCAN": 0.87, "HSE06": 0.89, "DD-PBE0": 0.91, "HISS": 0.96, "HSE06, relaxed": 0.88}, "barrier's_range_across_methods": {"eV": 0.1, "percent_of_their_mean": 11}, "zero-point_change_eV": -0.01, "rates": {"100 °C": {"prefactor_THz": 21.0, "log10_of_the_rate_per_second": {"r²SCAN": 1.6, "HSE06": 1.3, "DD-PBE0": 1.0, "HISS": 0.3, "HSE06, relaxed": 1.5}, "range_in_decades": 1.3}, "250 °C": {"prefactor_THz": 22.0, "log10_of_the_rate_per_second": {"r²SCAN": 5.0, "HSE06": 4.8, "DD-PBE0": 4.6, "HISS": 4.1, "HSE06, relaxed": 4.9}, "range_in_decades": 0.9}, "400 °C": {"prefactor_THz": 22.0, "log10_of_the_rate_per_second": {"r²SCAN": 6.9, "HSE06": 6.7, "DD-PBE0": 6.5, "HISS": 6.1, "HSE06, relaxed": 6.8}, "range_in_decades": 0.7}}}], "barriers_of_the_other_hops_that_were_found,_in_r²SCAN_at_the_lower_cutoff_eV": [1.35, 1.87, 1.88, 1.9, 2.13], "notes": ["The search also has a saddle that r²SCAN converged from a structure to which HSE06 had carried a higher one."]}], "note_on_the_runs": "A run of rough relaxations has up to four, with the time of all and the steps of the longest.", "run_times": ["rough r²SCAN relaxations of a search, in our DFT code, 6 runs (169 atoms): 563 to 2,682 s each on 4 vCPUs (AMD EPYC, Intel Xeon).", "rough r²SCAN bands, with their saddles and descents, in our DFT code, 29 runs (169 atoms): 270 to 9,468 s each on 4 vCPUs (AMD EPYC, Intel Xeon).", "r²SCAN saddle search and single point, in our DFT code, 4 runs (169 atoms): 417 to 477 s each on 8 vCPUs (AMD EPYC 9755, Intel Xeon).", "HSE06 saddle search and single point, in our DFT code, 4 runs (169 atoms): 30 to 116 s each on one H100.", "a rough r²SCAN saddle and its descents, in our DFT code, 2 runs (169 atoms): 761 to 1,170 s each on 4 vCPUs (AMD EPYC, Intel Xeon).", "single points in HSE06, DD-PBE0, HISS, with the search for lower states, in our DFT code, 4 runs (169 atoms): 41 to 43 s each on one H100.", "r²SCAN relaxation and single point, in our DFT code, 2 runs (169 atoms): 306 to 326 s each on 8 vCPUs (AMD EPYC 9755, Intel Xeon).", "HSE06 relaxation and single point, in our DFT code, 2 runs (169 atoms): 23 to 25 s each on one H100.", "the whole cell's rough r²SCAN force constants, by finite differences, in our DFT code, 5 runs (169 atoms): 226 to 296 s each on one H100.", "single points in r²SCAN, HSE06, DD-PBE0, HISS, with the search for lower states, in our DFT code, 3 runs (169 atoms): 44 to 55 s each on one H100."]}